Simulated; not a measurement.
{"title": "Diffusion of Pd through C49 TiSi₂, as an interstitial", "series": ["Guests in C49 TiSi₂, between the sites", "Pd in silicides, between the sites"], "method": "Plane-wave PAW DFT in our DFT code, in a neutral periodic cell of the ideal crystal, of fixed size, at 0 K, with no zero-point energy or spin–orbit coupling. The learned potential PET-OMat-S 1.0 proposed starting structures, and gives none of the values. r²SCAN relaxed them with quicker settings: a 2×2×2 k-mesh, a smearing of 0.2 eV, coarser grids, larger cores for a host's late metals, and plane waves that fade out around 390 eV. r²SCAN's energies are single points at those structures, on a 5×5×5 mesh (interpolated from a coarser one) with that cutoff at 390 eV and a search for lower electronic and magnetic states, and are extrapolated from a smearing of 0.1 eV to none. PBEsol, RPBE and optB86b-vdW gave single points on the coarse mesh, with spin only where r²SCAN has moments and with those structures stretched to each one's own lattice, and take r²SCAN's correction for the mesh.", "search": "The potential found 16 forms and tried 98 paths between them. r²SCAN then made 19 relaxations, screened the saddles that could matter by single points, and made 11 climbing-image elastic bands, from bent starts. No saddle's vibrations were calculated. The search lets the guest push out a host atom that stays near, but adds no other defect to the ideal crystal. This is diffusion through the perfect lattice, while in a real film grain boundaries are often much faster.", "definitions": "The migration barrier is the highest saddle of the lowest path found on which the guest can travel without end, over the defect's lowest form. The highest saddle over the guest's own element is the solution energy plus the barrier. The guest comes from face-centred cubic Pd. A relaxation volume is by how much the defect would swell the crystal at a fixed shape (which the bulk modulus also assumes), and directions are on the conventional cell's three axes.", "known_errors": "Interstitials' barriers in compounds haven't been checked against measurements. In tests, a final mesh 1.6 times as dense moved 9 barriers by 0.01 eV on average (0.4% of their size, and 0.03 eV at most), and 21 vacancies' formation energies by 0.03 eV on average (1.4% of their size, and 0.13 eV at most). Cells of twice the size moved 14 barriers by 0.09 eV on average (3.0% of their size, and 0.39 eV at most), and 12 vacancies' formation energies by 0.07 eV on average (2.3% of their size, and 0.29 eV at most). VASP in our DFT code's place moved 7 barriers by 0.01 eV on average (0.3% of their size, and 0.02 eV at most), and 4 vacancies' formation energies by 0.01 eV on average (0.3% of their size, and 0.02 eV at most). The search can miss a lower path or form. Of 53 routes that a test searched again, twice as hard and with other potentials, 4 ended with a saddle or a resting form over 0.1 eV lower, and 2 with one that much higher, by up to 23% of the barrier. ", "host": {"name": "C49 TiSi₂", "structure": "ZrSi₂ type (C49)", "space_group": "Cmcm (63)", "r²SCAN lattice constants, Å": [3.527, 13.514, 3.565], "r²SCAN bulk modulus, GPa": 139, "supercell": "120 sites, at least 13.2 Å from their images", "formation energy, eV per atom": {"r²SCAN": -0.55, "PBEsol": -0.67, "RPBE": -0.52, "optB86b-vdW": -0.57}, "r²SCAN mean Bader charges, e": {"Ti": 1.25, "Si": -0.62}, "r²SCAN chemical potentials, in eV from the pure elements'": {"Ti-rich (where Si vacancies cost nothing)": {"Ti": -0.25, "Si": -0.71}, "Si-rich": {"Ti": -1.66, "Si": 0.0}}}, "values": {"migration barrier, eV": {"r²SCAN": 2.54, "PBEsol": 2.55, "RPBE": 2.36, "optB86b-vdW": 2.45}, "solution energy, eV": {"r²SCAN": 1.58, "PBEsol": 1.66, "RPBE": 1.48, "optB86b-vdW": 1.61}, "highest saddle over the guest's own element, eV": {"r²SCAN": 4.12, "PBEsol": 4.2, "RPBE": 3.85, "optB86b-vdW": 4.06}, "directions": "That barrier is for travel within the (0 1 0) plane or any equivalent.", "migration barrier in all three dimensions (an upper bound), eV": {"r²SCAN": 3.52, "PBEsol": 3.43, "RPBE": 3.19, "optB86b-vdW": 3.27}, "agreement": "r²SCAN, PBEsol, RPBE and optB86b-vdW put the migration barrier from 2.36 to 2.55 eV, a spread of 7% of r²SCAN's value."}, "rates": {"about": "Each is log₁₀ of a rate in s⁻¹, as ν exp(−E/kT) with that functional's energy. ν is 5.2 THz, the frequency in a sine-shaped well of the limiting hop's r²SCAN height, length and mass. That leaves out the entropy and the number of equivalent hops, which can add two or more decades, and an error of 0.1 eV is 0.75 decades at 400 °C.", "one interstitial's passages over the highest saddle": {"100 °C": {"r²SCAN": -21.6, "PBEsol": -21.7, "RPBE": -19.2, "optB86b-vdW": -20.4}, "400 °C": {"r²SCAN": -6.3, "PBEsol": -6.4, "RPBE": -5.0, "optB86b-vdW": -5.6}, "800 °C": {"r²SCAN": 0.8, "PBEsol": 0.8, "RPBE": 1.6, "optB86b-vdW": 1.2}}}, "the lowest form, in r²SCAN": {"form": "The guest lies off the sites, 1.85 Å from the nearest.", "guest's nearest atoms' distances, Å": {"Si": [2.22, 2.25, 2.25, 2.26, 2.26], "Ti": [2.8, 2.86, 2.86, 2.86, 2.86]}, "guest's Bader charge, e": -2.4, "guest's Bader volume, Å³": 19.6, "guest's moment, μB": 0.0, "relaxation volume, Å³": 25.1, "atoms around the guest (x y z from it, Å)": "Si 0.00 2.22 0.00; Si 2.11 -0.79 0.00; Si -2.11 -0.79 0.00; Si 0.00 -0.82 2.11; Si 0.00 -0.81 -2.11; Ti 0.00 -2.80 0.00; Ti 1.79 1.26 1.84; Ti 1.79 1.26 -1.84; Ti -1.79 1.26 1.84; Ti -1.79 1.26 -1.84"}, "the highest saddle, in r²SCAN": {"on a hop in which": "an atom of Si moves 1.91 Å and an atom of Si moves 1.89 Å", "guest's nearest atoms' distances, Å": {"Si": [2.29, 2.3, 2.35, 2.54, 2.58, 2.88], "Ti": [2.67, 2.68, 2.86, 2.89]}, "guest's moment, μB": 0.0, "relaxation volume, Å³": 26.1, "atoms around the guest (x y z from it, Å)": "Si -2.06 0.65 -0.75; Si -0.76 -0.72 -2.05; Si 1.63 -0.04 1.69; Si 1.66 -0.01 -1.93; Si -1.94 -0.05 1.70; Ti 1.63 -2.12 -0.19; Ti -0.24 2.06 1.70; Ti -0.22 2.01 -2.03; Si 1.51 2.45 -0.16; Ti -2.02 -2.06 -0.18; Si -0.19 -2.54 1.59; Si 3.34 -0.03 -0.15; Si -0.19 -0.02 3.41; Si -1.96 2.87 -0.15"}, "path": {"about": "Energies here are r²SCAN's with the quicker settings, over form A, which is the lowest with the final ones. These hops can be repeated without end, and each round advances the guest by 3.53 Å along [1 0 0] on average.", "forms": {"A": {"energy, eV": 0.0, "form": "The guest lies off the sites, 1.85 Å from the nearest."}, "B": {"energy, eV": 1.41, "form": "The guest is on a site of Si, 0.22 Å from its centre. An atom of Si (2.2 Å from the guest) lies off the sites, 2.18 Å from an atom of Si."}, "C": {"energy, eV": 1.43, "form": "The guest is on a site of Si, 0.23 Å from its centre. An atom of Si (2.2 Å from the guest) lies off the sites, 2.18 Å from an atom of Si."}}, "hops": [{"from": "A", "to": "B", "in which": "the guest moves 1.79 Å and an atom of Si moves 1.72 Å", "top, eV": 1.93}, {"from": "B", "to": "C", "in which": "an atom of Si moves 1.91 Å and an atom of Si moves 1.89 Å", "top, eV": 2.54}, {"from": "C", "to": "B", "in which": "an atom of Si moves 1.91 Å and an atom of Si moves 1.89 Å", "top, eV": 2.54}, {"from": "B", "to": "A", "in which": "the guest moves 1.79 Å and an atom of Si moves 1.72 Å", "top, eV": 1.93}]}, "run_times": ["r²SCAN relaxation of the perfect supercell, in our DFT code (120 atoms): 64 s on 16 vCPUs (AMD EPYC).", "r²SCAN single points at the full cutoff, on the fine mesh with a search for lower electronic states, and on the coarse mesh, in our DFT code, 7 runs (120 to 121 atoms): 26 to 40 s each on one H100.", "single points in PBEsol, RPBE, optB86b-vdW, in our DFT code, 2 runs (120 to 121 atoms): 12 to 29 s each on one H100.", "relaxations of a reference crystal or molecule in each functional, in our DFT code, 8 runs (1 to 8 atoms): 5 to 69 s each on 8 vCPUs (AMD EPYC, Intel Xeon).", "a search for forms and paths with the learned potential PET-OMat-S 1.0, which only proposes structures, 2 runs (121 atoms): 1,040 to 1,702 s each on 8 vCPUs (AMD EPYC).", "a stretch of the search for the lowest path, which is many r²SCAN relaxations and elastic bands, in our DFT code (121 atoms): 271 s on one H100."]}